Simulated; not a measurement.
{"material": "amorphous Si₃₂La₂₈Al₂₄Mg₁₆ oxide", "family": "silicate, aluminate and oxynitride glasses", "design": {"Al": 24, "Mg": 16, "Sr": 0, "La": 28, "Y": 0, "Sc": 0, "Ta": 0, "Ti": 0, "nitrogen": 0}, "nominal_atomic_percent": {"Si": 12.4, "La": 10.85, "Al": 9.3, "Mg": 6.2, "O": 61.24}, "method": "One small cell of this glass, which a learned potential quenched from the melt. r²SCAN in the DFT code relaxed the atoms without spin, in a cell whose volume the potential had set, and HSE06 was run on the result. A gap lies between a cell's highest filled and lowest empty levels at Γ, so tail and defect states count. The formation energy is from the elements' crystals and O₂ and N₂ molecules, with no correction. The quench is many orders of magnitude faster than any real melt's, and the glass has no hydrogen or pores, so a deposited film may be denser or lighter. This composition may crystallise or unmix when it is really melted.", "check_against_measurements": "None of these values has been checked against measurements.", "atoms_in_the_cell": {"Al": 8, "La": 8, "Mg": 5, "O": 49, "Si": 10}, "shows_crystalline_order": false, "formation_energy_ev_per_atom": -3.205, "r2scan_gap_ev": 4.576, "hse06_gap_ev": 5.68, "relaxation": {"converged": true, "steps": 7, "energy_change_ev": -0.103, "largest_force_left_ev_per_angstrom": 0.018}, "structure_from_the_learned_potential": {"cubic_cell_side_angstrom": 10.292, "positions_angstrom": {"Al": [[3.596, 4.354, 0.71], [2.597, 6.126, 8.568], [4.432, 9.457, 2.56], [9.535, 5.912, 3.232], [4.921, 4.02, 7.957], [4.346, 9.847, 6.862], [7.746, 8.958, 9.263], [9.196, 0.679, 4.521]], "La": [[4.469, 2.004, 4.698], [6.926, 7.552, 1.797], [8.709, 1.304, 0.959], [7.874, 3.757, 6.449], [0.669, 8.496, 10.191], [1.027, 1.529, 7.105], [5.049, 6.533, 5.064], [1.962, 8.444, 5.522]], "Mg": [[5.796, 1.183, 8.966], [7.443, 0.382, 6.607], [2.105, 3.87, 3.09], [2.016, 1.379, 0.016], [7.101, 6.382, 8.163]], "O": [[8.865, 7.844, 8.484], [2.242, 2.001, 3.533], [1.088, 0.517, 1.612], [3.353, 4.292, 4.62], [1.188, 3.633, 6.097], [9.605, 3.813, 0.188], [2.885, 7.073, 3.991], [1.001, 0.113, 9.104], [8.633, 1.287, 3.049], [2.882, 9.743, 3.373], [7.361, 5.409, 9.915], [6.473, 3.296, 4.387], [8.632, 4.655, 4.079], [3.917, 4.751, 9.296], [3.199, 5.611, 1.856], [1.939, 3.529, 0.999], [6.389, 5.643, 3.099], [6.215, 2.825, 8.007], [2.856, 5.68, 6.859], [8.264, 9.598, 5.157], [5.548, 8.387, 3.359], [7.51, 0.172, 8.505], [7.663, 3.739, 1.804], [0.577, 0.096, 4.326], [9.842, 7.667, 5.997], [4.67, 8.876, 0.889], [4.712, 3.378, 1.65], [2.82, 0.277, 6.33], [8.972, 1.623, 6.033], [8.99, 5.989, 1.557], [0.946, 5.528, 3.206], [8.463, 9.123, 0.563], [4.921, 0.881, 2.525], [5.582, 0.561, 6.168], [8.754, 7.44, 3.699], [3.442, 7.52, 9.268], [1.083, 7.254, 7.933], [4.119, 8.242, 6.269], [6.237, 7.929, 9.354], [3.955, 1.531, 0.003], [7.229, 7.315, 6.027], [1.316, 5.467, 9.641], [9.081, 5.536, 7.435], [1.17, 2.79, 9.035], [3.689, 3.205, 6.913], [6.457, 1.533, 0.513], [1.449, 7.714, 1.829], [5.872, 5.251, 7.104], [4.621, 9.808, 8.609]], "Si": [[5.015, 1.843, 1.193], [8.342, 4.769, 0.683], [8.41, 7.988, 5.197], [0.912, 3.983, 10.061], [9.837, 6.948, 7.495], [7.201, 4.26, 3.311], [2.164, 6.555, 2.651], [2.664, 4.243, 6.108], [1.67, 0.54, 3.137], [4.666, 8.502, 9.595]]}}, "structure_relaxed_by_dft": {"cubic_cell_side_angstrom": 10.292, "positions_angstrom": {"Al": [[3.615, 4.335, 0.724], [2.6, 6.116, 8.564], [4.393, 9.44, 2.536], [9.549, 5.941, 3.229], [4.957, 4.009, 7.974], [4.332, 9.857, 6.832], [7.75, 8.98, 9.253], [9.181, 0.669, 4.53]], "La": [[4.457, 2.016, 4.667], [6.894, 7.56, 1.775], [8.709, 1.327, 0.99], [7.872, 3.774, 6.452], [0.622, 8.506, 10.186], [1.014, 1.514, 7.106], [5.037, 6.505, 5.064], [1.94, 8.473, 5.482]], "Mg": [[5.809, 1.18, 8.961], [7.419, 0.385, 6.59], [2.125, 3.884, 3.1], [2.018, 1.356, 0.01], [7.123, 6.363, 8.212]], "O": [[8.863, 7.845, 8.487], [2.236, 2.01, 3.521], [1.009, 0.564, 1.609], [3.361, 4.291, 4.644], [1.214, 3.605, 6.126], [9.608, 3.836, 0.213], [2.902, 7.082, 3.99], [1.119, 0.047, 9.073], [8.568, 1.272, 3.077], [2.834, 9.752, 3.325], [7.349, 5.409, 9.958], [6.483, 3.348, 4.411], [8.64, 4.69, 4.085], [3.942, 4.721, 9.313], [3.227, 5.594, 1.878], [1.947, 3.514, 1.01], [6.386, 5.673, 3.103], [6.257, 2.818, 8.003], [2.881, 5.67, 6.865], [8.277, 9.573, 5.185], [5.514, 8.381, 3.343], [7.509, 0.176, 8.477], [7.671, 3.755, 1.824], [0.567, 0.13, 4.329], [9.832, 7.619, 5.994], [4.659, 8.877, 0.859], [4.702, 3.342, 1.694], [2.821, 0.31, 6.289], [8.952, 1.619, 6.036], [8.992, 6.021, 1.56], [0.962, 5.545, 3.199], [8.467, 9.168, 0.549], [4.902, 0.858, 2.513], [5.568, 0.567, 6.132], [8.769, 7.469, 3.682], [3.471, 7.497, 9.241], [1.073, 7.248, 7.944], [4.081, 8.247, 6.255], [6.253, 7.938, 9.357], [3.954, 1.542, 10.281], [7.214, 7.278, 5.986], [1.335, 5.437, 9.64], [9.067, 5.528, 7.496], [1.107, 2.736, 9.074], [3.725, 3.198, 6.925], [6.449, 1.521, 0.514], [1.506, 7.724, 1.798], [5.896, 5.248, 7.12], [4.639, 9.81, 8.58]], "Si": [[5.006, 1.824, 1.189], [8.35, 4.788, 0.712], [8.405, 7.962, 5.188], [0.916, 3.963, 10.081], [9.833, 6.938, 7.507], [7.212, 4.302, 3.324], [2.187, 6.567, 2.638], [2.686, 4.227, 6.139], [1.636, 0.567, 3.116], [4.671, 8.508, 9.565]]}}, "run_times": ["a learned potential's quench at 7 K/ps in LAMMPS, 4 melts to a run, 4 runs (397 to 400 atoms): 4,216 to 4,366 s each on 4 vCPUs (AMD EPYC).", "a learned potential's quench of 6 small cells in LAMMPS (80 atoms): 255 s on 4 vCPUs (AMD EPYC).", "r²SCAN relaxation, 6 runs (80 atoms): 41 to 71 s each on 16 vCPUs (AMD EPYC, Intel Xeon).", "r²SCAN single point, 6 runs (80 atoms): 6 to 23 s each on 16 vCPUs (AMD EPYC, Intel Xeon).", "HSE06 single point, 6 runs (80 atoms): 13 to 46 s each on 16 vCPUs (AMD EPYC, Intel Xeon)."]}